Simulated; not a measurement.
{"material": "P4₁2₁2 SiO₂(100) on Pa-3 PtAs₂(110)", "family": "junctions of semiconductors and insulators", "design": {"substrate": "PtAs2", "film": "SiO2 P4_12_12", "fit": 1}, "method": "One abrupt interface between two stoichiometric slabs in vacuum, at 0 K, with the film strained to the substrate. Indices are on the axes of each space group's standard setting. Each crystal was relaxed beforehand in r²SCAN+rVV10 in VASP. The learned potential PET-MAD ranked its faces and endings, and with D3 chose the arrangement, and but for magnetic metals and some other magnets set the film's thinning and inner displacements and each slab's far face, which DFT holds as they are. r²SCAN+rVV10 in our DFT code (PAW, 480 eV, dipole correction) relaxed up to 6 Å on each side of the interface, and the same atoms of each slab alone, for up to three pairs of endings. The values are those of the pair with the highest work of separation less the cost of its two cuts, which is the potential's less what the bare slabs gain in DFT. That pair's bare film is then compared, by its shape, with a table, made once beforehand, of the substrates that this library's calculations relaxed for the same cut of its face. Here the most like of them lies clearly above the lowest in a cell that tiles this one, of those with no more paired anions. So the film is also started from that lowest slab, strained to fit, and relaxed and run in the same way as the search's. It ends 0.92 J/m² lower, so the work of separation, the film's bare levels and the dipole are that film's. The field that carries the film's band edges to the interface in the joined cell is still fitted with the search's own film. Band edges are those of the unstrained bulk crystals in HSE06, plus any spin–orbit shift, lined up by the atoms' potentials in each slab's middle, and followed to the interface along any field there. The spin–orbit shifts of PtAs₂ are from r²SCAN in VASP.", "check_against_measurements": {"summary": "The valence offsets were compared with published measurements on 103 pairs, whatever face was measured, and the conduction offsets on 40, many of them derived from measured gaps. They were 0.91 and 0.93 eV off (root mean square). Half of the valence offsets were within 0.38 eV, but 19 missed by over 1 eV, and the worst by 3.9 eV. Sorted afterwards, those with a face that is said to be made neutral by a partly filled plane, or with a warning of a field, did no better than predicting no change, and those with a gap of over 6 eV were about 1.2 eV off. The work and the dipole are unchecked. About a fifth of the library was added after this comparison: most of its magnets, ordered alloys and semimetals, every crystal of over 24 atoms, and those with Pr, Nd or a noble gas.", "properties": {"valence offset": {"bar": "missed, with a mean error in a change of 0.92 eV, against a bar of 0.35 and 1.76 for predicting no change", "least_change_taken_as_resolved": "0.95 eV"}, "conduction offset": {"bar": "missed, with a mean error in a change of 0.70 eV, against a bar of 0.35 and 1.42 for predicting no change", "least_change_taken_as_resolved": "0.95 eV"}}}, "warnings": ["Nothing tests how far the two crystals would react in time, or whether this interface could be grown. Other faces, endings or oxygen contents can give very different values."], "caution": "Some of these results are doubtful; see the notes after them.", "substrate": {"formula": "PtAs2", "space_group": "Pa-3", "lattice_lengths_A": [5.996, 5.996, 5.996], "face": "(110)", "cells_in_the_ending": 1, "outer_planes_before_relaxing": "As, Pt₂As₂ at 1.0 Å, As₂ at 2.0 Å (the cut goes through a plane of As₂, and leaves it partly filled, with As)", "on_the_relaxed_bare_face": "each element's outermost atom lies at a depth of 0.0 Å for As and 1.1 Å for Pt", "hse06_gap_eV": 0.64, "r2scan_rvv10_gap_without_spin_orbit_coupling_eV": 0.44, "spin_orbit_coupling_included": true, "bare_ionisation_energy_eV": 5.23, "bare_electron_affinity_eV": 4.59}, "film": {"formula": "SiO2", "space_group": "P4_12_12", "lattice_lengths_A": [4.954, 4.954, 6.855], "face": "(100)", "cells_in_the_ending": 1, "outer_planes_before_relaxing": "O, SiO at 0.5 Å, SiO at 0.8 Å, O at 1.3 Å", "on_the_relaxed_bare_face": "each element's outermost atom lies at a depth of 0.0 Å for O and 1.1 Å for Si", "note": "The lattice lengths are the unstrained crystal's, and the bare levels the strained film's.", "hse06_gap_eV": 7.56, "r2scan_rvv10_gap_without_spin_orbit_coupling_eV": 6.27, "spin_orbit_coupling_included": false, "bare_ionisation_energy_eV": null, "bare_electron_affinity_eV": null}, "fit": "3 cells of SiO₂(100) on 2 of PtAs₂(110), with [011] along [1-10], in 101.7 Å² and 276 atoms; the film is strained by +1.0% and −1.2% in the plane and −0.1% along its normal", "values": {"valence_offset_eV": -3.51, "conduction_offset_eV": 3.4, "work_of_separation_J_per_m2": null, "shortest_distance_across_A": 1.78, "interface_dipole_eV": null, "alignment": "straddling (type I), with the lower conduction edge in PtAs₂ and the higher valence edge in PtAs₂"}, "standard_errors": {}, "definitions": {"valence_offset_eV": "The film's valence edge less the substrate's.", "conduction_offset_eV": "The film's conduction edge less the substrate's.", "work_of_separation_J_per_m2": "The energy to part the interface into two relaxed slabs, with the film still strained.", "shortest_distance_across_A": "The shortest distance between an atom of the substrate and one of the film.", "interface_dipole_eV": "How far joining raises the film's levels against the substrate's, from where a common vacuum level puts them."}, "search": ["PtAs₂ ends, before relaxing and in one cell of its face, in As, Pt₂As₂ at 1.0 Å, As₂ at 2.0 Å (the cut goes through a plane of As₂, and leaves it partly filled, with As)", "SiO₂ ends, before relaxing and in one cell of its face, in O, SiO at 0.5 Å, SiO at 0.8 Å, O at 1.3 Å", "SiO₂ is chiral, and the search may have laid it in either hand"], "other_endings": ["with SiO₂ ending in O, SiO at 1.6 Å, SiO at 2.0 Å, O at 2.5 Å, the search's own cells rank 0.53 J/m² behind in the same DFT, and that pair was taken no further"], "bonding": "shortest distance across 1.78 Å (O–As, the film's atom first); contacts within 1.17 times their covalent radii and 0.7 Å of both atoms' shortest: O–As 2.0 per nm² at 1.78–1.84 Å, O–Pt 1.0 per nm² at 2.10 Å, Si–Pt 1.0 per nm² at 2.37 Å, Si–As 2.0 per nm² at 2.40–2.42 Å", "structure": {"cell_A": [[0.0, 8.479, 0.0], [-11.992, 0.0, 0.0], [0.0, 0.0, 56.0]], "symbols": "As Pt Pt As As As As Pt Pt As As As As Pt Pt As As As As Pt Pt As As As As Pt Pt As As As As Pt Pt As As As As Pt Pt As As As As Pt Pt As As As As Pt Pt As As As As Pt Pt As As As As Pt Pt As As As As Pt Pt As As As As Pt Pt As As As As Pt Pt As As As As Pt Pt As As As As Pt Pt As As As As Pt Pt As As As As Pt Pt As As As As Pt Pt As As As As Pt Pt As As As As Pt Pt As As As As Pt Pt As As As O Si O O Si O O Si O O Si O O Si O O Si O O Si O O Si O O Si O O Si O O Si O O Si O O Si O O Si O O Si O O Si O O Si O O Si O O Si O O Si O O Si O O Si O O Si O O Si O O Si O O Si O O Si O O Si O O Si O O Si O O Si O O Si O O Si O O Si O O Si O O Si O O Si O O Si O O Si O O Si O O Si O O Si O O Si O O Si O O Si O O Si O O Si O O Si O", "substrate_atoms": 132, "positions_from_the_learned_potential_A": [[-2.22, 0.87, 6.65], [-5.94, 4.23, 7.78], [-6.14, 0.21, 7.75], [-3.73, 5.17, 7.47], [-2.21, 3.2, 7.7], [-3.73, 0.06, 8.46], [-0.72, 6.43, 8.57], [-3.01, 2.12, 9.83], [-3.0, 6.35, 9.62], [-0.73, 1.18, 9.85], [-5.26, 3.08, 9.75], [-5.32, 6.37, 10.61], [-2.31, 4.28, 10.86], [-6.0, 8.45, 11.86], [-6.0, 4.26, 11.83], [-3.7, 0.93, 11.88], [-2.31, 7.46, 11.81], [-3.7, 4.24, 12.83], [-0.7, 2.12, 12.98], [-3.0, 6.36, 13.96], [-3.0, 2.12, 13.96], [-0.7, 5.37, 13.96], [-5.3, 7.35, 13.96], [-5.3, 2.12, 14.95], [-2.3, 0.0, 15.1], [-6.0, 4.24, 16.08], [-6.0, 0.0, 16.08], [-3.7, 5.23, 16.08], [-2.3, 3.25, 16.08], [-3.7, 0.0, 17.07], [-0.7, 6.36, 17.22], [-3.0, 2.12, 18.2], [-3.0, 6.36, 18.2], [-0.7, 1.13, 18.2], [-5.3, 3.11, 18.2], [-5.3, 6.36, 19.19], [-2.3, 4.24, 19.34], [-6.0, 0.0, 20.32], [-6.0, 4.24, 20.32], [-3.7, 0.99, 20.32], [-2.3, 7.49, 20.32], [-3.7, 4.24, 21.31], [-0.7, 2.12, 21.46], [-3.0, 6.36, 22.44], [-3.0, 2.12, 22.44], [-0.7, 5.37, 22.44], [-5.3, 7.35, 22.44], [-5.3, 2.12, 23.43], [-2.3, 0.0, 23.58], [-5.99, 4.25, 24.55], [-5.98, 0.0, 24.57], [-3.68, 5.24, 24.58], [-2.3, 3.28, 24.59], [-3.66, 0.02, 25.56], [-0.69, 6.34, 25.73], [-2.97, 2.19, 26.74], [-2.98, 6.4, 26.72], [-0.7, 1.11, 26.7], [-5.25, 3.09, 26.61], [-5.28, 6.37, 27.71], [-2.28, 4.34, 28.07], [-6.0, 0.04, 28.63], [-5.97, 4.21, 28.59], [-3.75, 0.95, 28.82], [-2.29, 7.45, 28.9], [-3.96, 4.16, 29.89], [-8.22, 0.87, 6.65], [-11.93, 4.23, 7.78], [-0.14, 0.21, 7.75], [-9.72, 5.17, 7.47], [-8.21, 3.2, 7.7], [-9.73, 0.06, 8.46], [-6.72, 6.43, 8.57], [-9.0, 2.12, 9.83], [-8.99, 6.35, 9.62], [-6.72, 1.18, 9.85], [-11.25, 3.08, 9.75], [-11.32, 6.37, 10.61], [-8.31, 4.28, 10.86], [-0.0, 8.45, 11.86], [-0.0, 4.26, 11.83], [-9.69, 0.93, 11.88], [-8.3, 7.46, 11.81], [-9.69, 4.24, 12.83], [-6.69, 2.12, 12.98], [-8.99, 6.36, 13.96], [-8.99, 2.12, 13.96], [-6.69, 5.37, 13.96], [-11.29, 7.35, 13.96], [-11.29, 2.12, 14.95], [-8.3, 0.0, 15.1], [0.0, 4.24, 16.08], [0.0, 0.0, 16.08], [-9.69, 5.23, 16.08], [-8.3, 3.25, 16.08], [-9.69, 0.0, 17.07], [-6.69, 6.36, 17.22], [-8.99, 2.12, 18.2], [-8.99, 6.36, 18.2], [-6.69, 1.13, 18.2], [-11.29, 3.11, 18.2], [-11.29, 6.36, 19.19], [-8.3, 4.24, 19.34], [0.0, 0.0, 20.32], [0.0, 4.24, 20.32], [-9.69, 0.99, 20.32], [-8.3, 7.49, 20.32], [-9.69, 4.24, 21.31], [-6.69, 2.12, 21.46], [-8.99, 6.36, 22.44], [-8.99, 2.12, 22.44], [-6.69, 5.37, 22.44], [-11.29, 7.35, 22.44], [-11.29, 2.12, 23.43], [-8.3, 0.0, 23.58], [-0.01, 4.24, 24.56], [-0.01, 8.46, 24.56], [-9.7, 5.24, 24.59], [-8.3, 3.28, 24.52], [-9.71, 8.43, 25.5], [-6.68, 6.36, 25.72], [-9.02, 2.07, 26.54], [-9.03, 6.36, 26.75], [-6.7, 1.17, 26.65], [-11.33, 3.1, 26.65], [-11.34, 6.37, 27.76], [-8.26, 4.17, 27.73], [-0.1, 0.01, 28.74], [-11.93, 4.17, 28.9], [-9.82, 0.96, 28.61], [-8.24, 7.59, 28.89], [-9.75, 3.28, 29.4], [-0.17, 4.28, 49.35], [-7.48, 2.77, 48.45], [-2.1, 6.23, 48.77], [-11.64, 6.89, 48.67], [-0.57, 5.49, 48.52], [-8.68, 3.68, 48.0], [-0.65, 5.28, 46.88], [-9.22, 4.01, 46.48], [-10.71, 3.46, 46.3], [-9.2, 5.58, 46.19], [-0.21, 4.02, 45.99], [-8.18, 3.16, 45.57], [-0.28, 4.49, 44.45], [-7.73, 2.89, 44.03], [-2.22, 6.24, 43.84], [-11.73, 6.97, 43.7], [-0.73, 5.71, 43.5], [-8.74, 3.72, 43.09], [-0.65, 5.2, 41.97], [-9.19, 3.97, 41.56], [-10.71, 3.45, 41.37], [-9.19, 5.55, 41.22], [-0.2, 3.98, 41.03], [-8.19, 3.14, 40.61], [-0.28, 4.49, 39.5], [-7.73, 2.89, 39.09], [-2.22, 6.24, 38.89], [-11.73, 6.97, 38.75], [-0.73, 5.71, 38.55], [-8.74, 3.72, 38.14], [-0.65, 5.2, 37.03], [-9.19, 3.97, 36.61], [-10.71, 3.45, 36.42], [-9.19, 5.55, 36.28], [-0.2, 3.98, 36.08], [-8.11, 3.13, 35.76], [-0.35, 4.53, 34.56], [-7.69, 2.94, 34.22], [-2.32, 6.29, 34.06], [-11.81, 6.98, 33.77], [-0.86, 5.75, 33.62], [-8.71, 3.9, 33.42], [-1.02, 5.31, 32.06], [-9.47, 4.19, 32.05], [-11.01, 3.75, 32.1], [-9.35, 5.75, 31.61], [-0.4, 4.05, 31.24], [-8.76, 3.3, 30.88], [-8.16, 7.1, 49.35], [-3.48, 5.59, 48.45], [-10.09, 0.58, 48.77], [-7.64, 1.24, 48.67], [-8.57, 8.32, 48.52], [-4.68, 6.51, 48.0], [-8.64, 8.11, 46.88], [-5.23, 6.83, 46.48], [-6.72, 6.28, 46.3], [-5.21, 8.41, 46.19], [-8.21, 6.84, 45.99], [-4.18, 5.98, 45.57], [-8.28, 7.31, 44.45], [-3.74, 5.72, 44.03], [-10.22, 0.58, 43.84], [-7.73, 1.31, 43.7], [-8.73, 0.06, 43.5], [-4.74, 6.55, 43.09], [-8.65, 8.03, 41.97], [-5.2, 6.8, 41.56], [-6.71, 6.28, 41.37], [-5.2, 8.38, 41.22], [-8.2, 6.8, 41.03], [-4.19, 5.97, 40.61], [-8.28, 7.31, 39.5], [-3.74, 5.72, 39.09], [-10.22, 0.58, 38.89], [-7.73, 1.31, 38.75], [-8.73, 0.06, 38.55], [-4.74, 6.55, 38.14], [-8.65, 8.03, 37.03], [-5.2, 6.8, 36.61], [-6.71, 6.28, 36.42], [-5.2, 8.38, 36.28], [-8.2, 6.8, 36.08], [-4.28, 5.88, 35.65], [-8.23, 7.32, 34.54], [-3.8, 5.67, 34.14], [-10.18, 0.52, 33.94], [-7.74, 1.38, 33.83], [-8.67, 0.09, 33.62], [-4.84, 6.46, 33.17], [-8.45, 8.14, 32.06], [-5.19, 6.61, 31.6], [-6.74, 6.17, 31.33], [-5.13, 8.21, 31.22], [-8.23, 6.82, 31.18], [-4.14, 5.8, 30.69], [-4.16, 1.45, 49.35], [-11.48, 8.42, 48.45], [-6.1, 3.41, 48.77], [-3.64, 4.06, 48.67], [-4.57, 2.66, 48.52], [-0.69, 0.86, 48.0], [-4.65, 2.45, 46.88], [-1.23, 1.18, 46.48], [-2.72, 0.63, 46.3], [-1.21, 2.75, 46.19], [-4.21, 1.19, 45.99], [-0.18, 0.33, 45.57], [-4.28, 1.66, 44.45], [-11.73, 0.06, 44.03], [-6.22, 3.41, 43.84], [-3.74, 4.14, 43.7], [-4.73, 2.89, 43.5], [-0.74, 0.9, 43.09], [-4.65, 2.38, 41.97], [-1.2, 1.15, 41.56], [-2.71, 0.63, 41.37], [-1.2, 2.72, 41.22], [-4.2, 1.15, 41.03], [-0.19, 0.31, 40.61], [-4.28, 1.66, 39.5], [-11.73, 0.06, 39.09], [-6.22, 3.41, 38.89], [-3.74, 4.14, 38.75], [-4.73, 2.89, 38.55], [-0.74, 0.9, 38.14], [-4.65, 2.38, 37.03], [-1.2, 1.15, 36.61], [-2.71, 0.63, 36.42], [-1.2, 2.72, 36.28], [-4.2, 1.15, 36.08], [-0.16, 0.29, 35.71], [-4.28, 1.65, 34.55], [-11.71, 0.06, 34.18], [-6.19, 3.42, 33.91], [-3.73, 4.11, 33.69], [-4.72, 2.84, 33.56], [-0.66, 1.02, 33.3], [-4.71, 2.2, 32.06], [-1.14, 1.17, 31.77], [-2.65, 0.52, 31.77], [-1.37, 2.76, 31.48], [-4.08, 0.98, 31.2], [-0.12, 0.46, 30.78]], "relaxed_positions_A": [[-2.22, 0.87, 6.65], [-5.94, 4.23, 7.78], [-6.14, 0.21, 7.75], [-3.73, 5.17, 7.47], [-2.21, 3.2, 7.7], [-3.73, 0.06, 8.46], [-0.72, 6.43, 8.57], [-3.01, 2.12, 9.83], [-3.0, 6.35, 9.62], [-0.73, 1.18, 9.85], [-5.26, 3.08, 9.75], [-5.32, 6.37, 10.61], [-2.31, 4.28, 10.86], [-6.0, 8.45, 11.86], [-6.0, 4.26, 11.83], [-3.7, 0.93, 11.88], [-2.31, 7.46, 11.81], [-3.7, 4.24, 12.83], [-0.7, 2.12, 12.98], [-3.0, 6.36, 13.96], [-3.0, 2.12, 13.96], [-0.7, 5.37, 13.96], [-5.3, 7.35, 13.96], [-5.3, 2.12, 14.95], [-2.3, 0.0, 15.1], [-6.0, 4.24, 16.08], [-6.0, 0.0, 16.08], [-3.7, 5.23, 16.08], [-2.3, 3.25, 16.08], [-3.7, 0.0, 17.07], [-0.7, 6.36, 17.22], [-3.0, 2.12, 18.2], [-3.0, 6.36, 18.2], [-0.7, 1.13, 18.2], [-5.3, 3.11, 18.2], [-5.3, 6.36, 19.19], [-2.3, 4.24, 19.34], [-6.0, 0.0, 20.32], [-6.0, 4.24, 20.32], [-3.7, 0.99, 20.32], [-2.3, 7.49, 20.32], [-3.7, 4.24, 21.31], [-0.7, 2.12, 21.46], [-3.0, 6.36, 22.44], [-3.0, 2.12, 22.44], [-0.7, 5.37, 22.44], [-5.3, 7.35, 22.44], [-5.3, 2.12, 23.43], [-2.3, 0.0, 23.58], [-5.99, 4.26, 24.55], [-5.98, -0.0, 24.57], [-3.68, 5.25, 24.59], [-2.31, 3.27, 24.58], [-3.67, 0.02, 25.57], [-0.67, 6.35, 25.76], [-2.98, 2.18, 26.74], [-2.96, 6.4, 26.72], [-0.72, 1.12, 26.67], [-5.26, 3.09, 26.61], [-5.23, 6.38, 27.73], [-2.27, 4.32, 28.04], [-6.02, 0.04, 28.62], [-5.99, 4.23, 28.56], [-3.77, 0.95, 28.81], [-2.29, 7.45, 28.92], [-3.97, 4.13, 29.85], [-8.22, 0.87, 6.65], [-11.93, 4.23, 7.78], [-0.14, 0.21, 7.75], [-9.72, 5.17, 7.47], [-8.21, 3.2, 7.7], [-9.73, 0.06, 8.46], [-6.72, 6.43, 8.57], [-9.0, 2.12, 9.83], [-8.99, 6.35, 9.62], [-6.72, 1.18, 9.85], [-11.25, 3.08, 9.75], [-11.32, 6.37, 10.61], [-8.31, 4.28, 10.86], [-0.0, 8.45, 11.86], [-0.0, 4.26, 11.83], [-9.69, 0.93, 11.88], [-8.3, 7.46, 11.81], [-9.69, 4.24, 12.83], [-6.69, 2.12, 12.98], [-8.99, 6.36, 13.96], [-8.99, 2.12, 13.96], [-6.69, 5.37, 13.96], [-11.29, 7.35, 13.96], [-11.29, 2.12, 14.95], [-8.3, 0.0, 15.1], [0.0, 4.24, 16.08], [0.0, 0.0, 16.08], [-9.69, 5.23, 16.08], [-8.3, 3.25, 16.08], [-9.69, 0.0, 17.07], [-6.69, 6.36, 17.22], [-8.99, 2.12, 18.2], [-8.99, 6.36, 18.2], [-6.69, 1.13, 18.2], [-11.29, 3.11, 18.2], [-11.29, 6.36, 19.19], [-8.3, 4.24, 19.34], [0.0, 0.0, 20.32], [0.0, 4.24, 20.32], [-9.69, 0.99, 20.32], [-8.3, 7.49, 20.32], [-9.69, 4.24, 21.31], [-6.69, 2.12, 21.46], [-8.99, 6.36, 22.44], [-8.99, 2.12, 22.44], [-6.69, 5.37, 22.44], [-11.29, 7.35, 22.44], [-11.29, 2.12, 23.43], [-8.3, 0.0, 23.58], [-0.01, 4.24, 24.56], [-0.01, 8.46, 24.55], [-9.71, 5.25, 24.59], [-8.3, 3.28, 24.52], [-9.72, 8.44, 25.51], [-6.69, 6.37, 25.75], [-9.04, 2.08, 26.54], [-9.06, 6.37, 26.75], [-6.72, 1.19, 26.65], [-11.33, 3.1, 26.64], [-11.33, 6.38, 27.84], [-8.28, 4.19, 27.73], [-0.14, 0.1, 28.74], [-11.94, 4.09, 28.89], [-9.84, 0.97, 28.62], [-8.25, 7.6, 28.85], [-9.73, 3.25, 29.38], [-0.16, 4.26, 49.33], [-7.48, 2.75, 48.43], [-2.1, 6.22, 48.75], [-11.64, 6.87, 48.65], [-0.57, 5.47, 48.5], [-8.68, 3.67, 47.98], [-0.65, 5.26, 46.85], [-9.22, 3.99, 46.46], [-10.71, 3.44, 46.28], [-9.2, 5.56, 46.17], [-0.21, 4.0, 45.97], [-8.17, 3.14, 45.55], [-0.28, 4.47, 44.42], [-7.73, 2.87, 44.01], [-2.22, 6.22, 43.82], [-11.73, 6.95, 43.68], [-0.73, 5.7, 43.48], [-8.74, 3.71, 43.06], [-0.65, 5.19, 41.95], [-9.19, 3.96, 41.54], [-10.71, 3.44, 41.34], [-9.19, 5.53, 41.2], [-0.2, 3.96, 41.0], [-8.19, 3.12, 40.59], [-0.28, 4.47, 39.48], [-7.73, 2.87, 39.07], [-2.22, 6.22, 38.87], [-11.73, 6.95, 38.73], [-0.73, 5.7, 38.53], [-8.74, 3.71, 38.12], [-0.65, 5.19, 37.0], [-9.19, 3.96, 36.59], [-10.71, 3.44, 36.4], [-9.19, 5.53, 36.25], [-0.2, 3.96, 36.06], [-8.11, 3.11, 35.74], [-0.35, 4.51, 34.54], [-7.68, 2.93, 34.2], [-2.31, 6.28, 34.05], [-11.8, 6.97, 33.76], [-0.85, 5.74, 33.6], [-8.69, 3.91, 33.4], [-1.01, 5.29, 32.05], [-9.47, 4.17, 32.04], [-11.01, 3.74, 32.12], [-9.34, 5.72, 31.55], [-0.39, 4.03, 31.22], [-8.77, 3.26, 30.89], [-8.16, 7.09, 49.33], [-3.48, 5.58, 48.43], [-10.09, 0.56, 48.75], [-7.64, 1.22, 48.65], [-8.56, 8.3, 48.5], [-4.68, 6.49, 47.98], [-8.64, 8.09, 46.85], [-5.22, 6.81, 46.46], [-6.71, 6.27, 46.28], [-5.2, 8.39, 46.17], [-8.21, 6.83, 45.97], [-4.18, 5.97, 45.55], [-8.28, 7.3, 44.42], [-3.73, 5.7, 44.01], [-10.21, 0.57, 43.82], [-7.73, 1.3, 43.68], [-8.73, 0.04, 43.48], [-4.74, 6.53, 43.06], [-8.65, 8.01, 41.95], [-5.19, 6.78, 41.54], [-6.71, 6.26, 41.34], [-5.19, 8.36, 41.2], [-8.2, 6.79, 41.0], [-4.19, 5.95, 40.59], [-8.28, 7.3, 39.48], [-3.73, 5.7, 39.07], [-10.21, 0.57, 38.87], [-7.73, 1.3, 38.73], [-8.73, 0.04, 38.53], [-4.74, 6.53, 38.12], [-8.65, 8.01, 37.0], [-5.19, 6.78, 36.59], [-6.71, 6.26, 36.4], [-5.19, 8.36, 36.25], [-8.2, 6.79, 36.06], [-4.27, 5.87, 35.64], [-8.23, 7.31, 34.52], [-3.79, 5.66, 34.12], [-10.18, 0.51, 33.94], [-7.74, 1.37, 33.8], [-8.67, 0.08, 33.6], [-4.83, 6.44, 33.16], [-8.46, 8.13, 32.04], [-5.19, 6.6, 31.59], [-6.75, 6.17, 31.34], [-5.12, 8.19, 31.22], [-8.23, 6.81, 31.14], [-4.17, 5.75, 30.69], [-4.16, 1.44, 49.33], [-11.48, 8.4, 48.43], [-6.09, 3.39, 48.75], [-3.64, 4.05, 48.65], [-4.57, 2.65, 48.5], [-0.68, 0.84, 47.98], [-4.64, 2.44, 46.85], [-1.23, 1.16, 46.46], [-2.72, 0.61, 46.28], [-1.21, 2.74, 46.17], [-4.21, 1.17, 45.97], [-0.18, 0.31, 45.55], [-4.28, 1.64, 44.42], [-11.73, 0.05, 44.01], [-6.22, 3.39, 43.82], [-3.73, 4.12, 43.68], [-4.73, 2.87, 43.48], [-0.74, 0.88, 43.06], [-4.65, 2.36, 41.95], [-1.2, 1.13, 41.54], [-2.71, 0.61, 41.34], [-1.2, 2.71, 41.2], [-4.2, 1.13, 41.0], [-0.19, 0.3, 40.59], [-4.28, 1.64, 39.48], [-11.73, 0.05, 39.07], [-6.22, 3.39, 38.87], [-3.73, 4.12, 38.73], [-4.73, 2.87, 38.53], [-0.74, 0.88, 38.12], [-4.65, 2.36, 37.0], [-1.2, 1.13, 36.59], [-2.71, 0.61, 36.4], [-1.2, 2.71, 36.25], [-4.2, 1.13, 36.06], [-0.15, 0.27, 35.71], [-4.27, 1.63, 34.53], [-11.71, 0.05, 34.17], [-6.17, 3.41, 33.91], [-3.71, 4.09, 33.68], [-4.71, 2.82, 33.54], [-0.68, 1.01, 33.32], [-4.71, 2.19, 32.04], [-1.13, 1.14, 31.78], [-2.65, 0.5, 31.77], [-1.35, 2.73, 31.48], [-4.06, 0.96, 31.19], [-0.11, 0.41, 30.81]], "largest_force_eV_per_A": 0.028}, "notes_on_the_results": {"warnings": ["Alone, the slab of PtAs₂ has states deep in its gap, as a face that isn't fully reconstructed does. Its bare levels, the dipole and the work may therefore be far from a real surface's, and so may the line-up where the crystals hardly bond.", "Alone, the slab of SiO₂ has states deep in its gap, as a face that isn't fully reconstructed does. Its bare levels, the dipole and the work may therefore be far from a real surface's, and so may the line-up where the crystals hardly bond.", "Alone, the slab of SiO₂ has rearranged, moving an atom of O by 2.0 Å. Its bare levels are that slab's, and the work is measured against it.", "The joined cell is the search's own, and wasn't started again from the lower bare film, so it may not be the lowest. A lower one would have a higher work, and could have another line-up and dipole.", "The comparison with measurements had each search's own bare slabs and joined cell, so it doesn't test a work that is found this way.", "The comparison with measurements had no search of the whole zone, and took every spin–orbit shift from r²SCAN, so it doesn't test how the edges of PtAs₂ are found here."], "why_null": "Values of bare_ionisation_energy_eV, bare_electron_affinity_eV, interface_dipole_eV and work_of_separation_J_per_m2 that aren't known to be sound are left out."}, "run_times": ["structure search with the learned potential PET-MAD and D3 (276 atoms): 995 s on 16 vCPUs (AMD EPYC).", "r²SCAN+rVV10 potentials and edges of a bulk crystal in our DFT code, 2 runs (12 atoms): 4 to 6 s each on 16 vCPUs (AMD EPYC).", "HSE06 band edges of a bulk crystal in our DFT code, 2 runs (12 atoms): 8 to 10 s each on 16 vCPUs (AMD EPYC).", "r²SCAN+rVV10 relaxation of a slab in our DFT code, 5 runs (132 to 276 atoms): 304 to 2,130 s each on 16 vCPUs (Intel Xeon).", "r²SCAN+rVV10 single point of a slab in our DFT code, 5 runs (132 to 276 atoms): 98 to 1,531 s each on 16 vCPUs (Intel Xeon).", "r²SCAN+rVV10 relaxation of the film that starts from the table's slab in our DFT code (144 atoms): 115 s on 16 vCPUs (Intel Xeon).", "r²SCAN+rVV10 single point of the film that starts from the table's slab in our DFT code (144 atoms): 101 s on 16 vCPUs (Intel Xeon).", "HSE06 band edges of PtAs₂, at listed points and over the zone, in our DFT code (12 atoms): 17 s on 16 vCPUs (AMD EPYC).", "HSE06 band edges of SiO₂, at listed points and over the zone, in our DFT code (12 atoms): 13 s on 16 vCPUs (AMD EPYC)."]}